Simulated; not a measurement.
{"material": "Pm-3m PdCu₃(110) on Pnma Ca₂SiO₄(010)", "family": "metals on semiconductors and insulators", "design": {"substrate": "Ca2SiO4", "film": "PdCu3", "fit": 1}, "method": "One abrupt interface between two stoichiometric slabs in vacuum, at 0 K, with the film strained to the substrate. Indices are on the axes of each space group's standard setting. Each crystal was relaxed beforehand in r²SCAN+rVV10 in VASP. The learned potential PET-MAD ranked its faces and endings, and with D3 chose the arrangement, and but for magnetic metals and some other magnets set the film's thinning and inner displacements and each slab's far face, which DFT holds as they are. r²SCAN+rVV10 in our DFT code (PAW, 480 eV, dipole correction) relaxed up to 6 Å on each side of the interface, and the same atoms of each slab alone, for up to three pairs of endings. The values are those of the pair with the highest work of separation less the cost of its two cuts, which is the potential's less what the bare slabs gain in DFT. Band edges are those of the unstrained bulk crystals in HSE06, plus any spin–orbit shift from r²SCAN in VASP, lined up by the atoms' potentials in each slab's middle, and followed to the interface along any field there.", "check_against_measurements": {"summary": "The barriers were compared with published measurements on 249 pairs, whatever face was measured and with a pair's two barriers related by its measured gap, and were 0.45 eV off for electrons and 0.53 for holes (root mean square), with the largest misses on wide gaps. Their differences between two substrates under one metal beat predicting none, though for electrons only narrowly without the gaps of over 5 eV, but those between two metals on one substrate didn't: they were 0.44 eV off against 0.38, though 70% of those measured at 0.2 eV or more had the right sign. The works were compared with those of 62 pairs, mostly from liquid drops on ceramics or glass and then raised by 28% (the median by which the solid metals' calculated surface energies exceed their liquids' measured surface tensions), and were 0.76 J/m² too high on average, most of all on nitrides, SiC and diamond, and their differences were worse than predicting none (1.04 against 0.54 J/m²). The dipole is unchecked. Where two metals' barriers were calculated to differ by 0.65 eV or more, the measured difference was typically a third of that, so a ranking of metals is the calculation's, and may not hold in real contacts. The 25 electron barriers that were calculated at 0.6 eV or less, with 1.5 eV or more for holes, were 0.5 eV too low on average. About a fifth of the library was added after this comparison: most of its magnets, ordered alloys and semimetals, every crystal of over 24 atoms, and those with Pr, Nd or a noble gas. Eleven electron barriers with those metals, seven of them Cr's, were then 0.77 eV off, or 0.43 without Cr on BN, which was 2.2 eV too low. Three more were stopped unfinished.", "properties": {"electron barrier": {"bar": "missed, with an error in a change of substrate of 0.63 eV, against a bar of 0.40 and 1.31 for predicting no change", "least_change_taken_as_resolved": "0.65 eV"}, "hole barrier": {"bar": "missed, with an error in a change of substrate of 0.80 eV, against a bar of 0.40 and 1.71 for predicting no change", "least_change_taken_as_resolved": "0.8 eV"}}, "failed": {"a barrier's change between two metals on one substrate": "an error of 0.44 eV, against a bar of 0.40 and 0.38 for predicting no change", "work of separation": "an error in a change of 1.04 J/m², against a bar of 0.45 and 0.54 for predicting no change"}}, "known_limit": "Against measurements of liquid metals on crystals with a gap, this method's works of separation did worse than predicting no change. They are those of ideal, clean faces, and can be many times the measured ones, above all on diamond, SiC and nitrides.", "warnings": ["Only those faces of Ca₂SiO₄ that have small cells were tried, so it may have one of lower energy.", "Nothing tests how far the two crystals would react in time, or whether this interface could be grown. Other faces, endings or oxygen contents can give very different values."], "caution": "Some of these results are doubtful; see the notes after them.", "substrate": {"formula": "Ca2SiO4", "space_group": "Pnma", "lattice_lengths_A": [11.174, 6.745, 5.072], "face": "(010)", "cells_in_the_ending": 1, "outer_planes_before_relaxing": "Ca, O₂ at 0.4 Å, Ca₂Si₂O₄ at 1.7 Å (the cut goes through a plane of Ca₂, and leaves it partly filled, with Ca)", "on_the_relaxed_bare_face": "each element's outermost atom lies at a depth of 0.0 Å for Ca, 0.0 Å for O and 1.4 Å for Si", "hse06_gap_eV": 5.93, "r2scan_rvv10_gap_without_spin_orbit_coupling_eV": 4.7, "spin_orbit_coupling_included": false, "bare_ionisation_energy_eV": 6.4, "bare_electron_affinity_eV": 0.47}, "film": {"formula": "PdCu3", "space_group": "Pm-3m", "lattice_lengths_A": [3.665, 3.665, 3.665], "face": "(110)", "cells_in_the_ending": 1, "outer_planes_before_relaxing": "PdCu, Cu₂ at 1.3 Å, PdCu at 2.6 Å", "on_the_relaxed_bare_face": "each element's outermost atom lies at a depth of 0.0 Å for Pd and 0.1 Å for Cu", "note": "The lattice lengths are the unstrained crystal's, and the bare levels the strained film's.", "bare_work_function_eV": 4.44}, "fit": "3 cells of PdCu₃(110) on 1 of Ca₂SiO₄(010), with [1-10] along [001], in 56.7 Å² and 144 atoms; the film is strained by +1.6% and −2.1% in the plane and +0.0% along its normal", "values": {"electron_barrier_eV": 2.07, "hole_barrier_eV": 3.86, "work_of_separation_J_per_m2": 1.24, "shortest_distance_across_A": 1.92, "interface_dipole_eV": 1.9}, "standard_errors": {}, "definitions": {"electron_barrier_eV": "The substrate's conduction edge less the Fermi level.", "hole_barrier_eV": "The Fermi level less the substrate's valence edge.", "work_of_separation_J_per_m2": "The energy to part the interface into two relaxed slabs, with the film still strained.", "shortest_distance_across_A": "The shortest distance between an atom of the substrate and one of the film.", "interface_dipole_eV": "How far joining raises the film's levels against the substrate's, from where a common vacuum level puts them."}, "search": ["the learned potential PET-MAD, with D3's dispersion, relaxed 32 placings of 2 pairs of endings, and has a work of separation of 1.40 J/m² for this one", "Ca₂SiO₄ ends, before relaxing and in one cell of its face, in Ca, O₂ at 0.4 Å, Ca₂Si₂O₄ at 1.7 Å (the cut goes through a plane of Ca₂, and leaves it partly filled, with Ca)", "PdCu₃ ends, before relaxing and in one cell of its face, in PdCu, Cu₂ at 1.3 Å, PdCu at 2.6 Å"], "other_endings": ["in the same DFT with PdCu₃ ending in Cu₂, PdCu at 1.3 Å, Cu₂ at 2.6 Å, which ranks 0.14 J/m² behind: electron barrier 2.04 eV, hole barrier 3.89 eV, dipole +2.16 eV and work of separation 1.09 J/m², with a bare work function of 4.67 eV for PdCu₃ and Cu–O nearest across (its joined cell's furthest atom, of O, moved 1.15 Å)"], "bonding": "shortest distance across 1.92 Å (Cu–O, the film's atom first); contacts within 1.17 times their covalent radii and 0.7 Å of both atoms' shortest: Cu–O 5.3 per nm² at 1.92–2.14 Å, Cu–Ca 3.5 per nm² at 2.87–3.44 Å, Pd–Ca 7.1 per nm² at 2.95–3.67 Å", "structure": {"cell_A": [[5.072, 0.0, 0.0], [0.0, 11.174, 0.0], [0.0, 0.0, 46.08]], "symbols": "Ca O O Ca Ca Si Si O O O O O O Ca Ca O O Ca Ca Si Si O O O O O O Ca Ca O O Ca Ca Si Si O O O O O O Ca Ca O O Ca Ca Si Si O O O O O O Ca Ca O O Ca Ca Si Si O O O O O O Ca Ca O O Ca Ca Si Si O O O O O O Ca Cu Cu Pd Cu Cu Cu Pd Cu Cu Cu Pd Cu Cu Cu Pd Cu Cu Cu Pd Cu Cu Cu Pd Cu Cu Cu Pd Cu Cu Cu Pd Cu Cu Cu Pd Cu Cu Cu Pd Cu Cu Cu Pd Cu Cu Cu Pd Cu Cu Cu Pd Cu Cu Cu Pd Cu Cu Cu Pd Cu", "substrate_atoms": 84, "positions_from_the_learned_potential_A": [[4.86, 10.66, 6.82], [4.6, 8.24, 7.31], [3.61, 1.5, 6.84], [4.94, 3.19, 8.2], [2.58, 8.6, 8.59], [2.82, 1.03, 8.17], [4.88, 6.88, 8.26], [4.28, 5.37, 7.97], [3.41, 10.69, 8.42], [1.18, 0.95, 8.09], [1.39, 6.76, 8.46], [3.42, 1.92, 9.43], [4.05, 7.29, 9.67], [2.63, 5.45, 9.71], [5.04, 0.12, 9.98], [1.41, 9.44, 10.32], [0.97, 3.67, 10.24], [5.06, 7.98, 11.59], [2.58, 2.48, 11.62], [2.15, 10.13, 11.61], [0.38, 4.49, 11.56], [1.09, 5.97, 11.53], [1.51, 0.48, 11.63], [3.77, 10.17, 11.58], [3.83, 4.51, 11.57], [1.03, 3.77, 12.9], [1.51, 9.35, 12.9], [0.0, 0.0, 13.27], [2.54, 5.59, 13.27], [4.04, 7.41, 13.64], [3.56, 1.82, 13.64], [0.05, 3.14, 14.95], [2.48, 8.72, 14.95], [2.9, 1.08, 14.95], [4.71, 6.67, 14.95], [4.05, 5.15, 14.95], [3.56, 10.74, 14.95], [1.28, 1.04, 14.95], [1.26, 6.63, 14.95], [3.56, 1.82, 16.27], [4.04, 7.41, 16.27], [2.54, 5.59, 16.64], [0.0, 0.0, 16.64], [1.51, 9.35, 17.01], [1.03, 3.77, 17.01], [5.02, 8.04, 18.33], [2.59, 2.45, 18.33], [2.17, 10.09, 18.33], [0.37, 4.51, 18.33], [1.03, 6.02, 18.33], [1.51, 0.44, 18.33], [3.8, 10.13, 18.33], [3.81, 4.55, 18.33], [1.03, 3.77, 19.64], [1.51, 9.35, 19.64], [0.0, 0.0, 20.01], [2.54, 5.59, 20.01], [4.04, 7.41, 20.39], [3.56, 1.82, 20.39], [0.05, 3.09, 21.61], [2.51, 8.79, 21.69], [2.93, 1.08, 21.73], [4.7, 6.66, 21.67], [4.09, 5.12, 21.64], [3.64, 10.78, 21.77], [1.3, 1.04, 21.73], [1.25, 6.65, 21.7], [3.52, 1.86, 23.06], [3.97, 7.34, 22.98], [2.51, 5.44, 23.23], [0.07, 0.16, 23.58], [1.54, 9.56, 23.71], [0.99, 3.65, 23.66], [0.04, 8.13, 24.76], [2.59, 2.39, 25.15], [2.35, 9.91, 25.11], [0.32, 4.48, 24.9], [0.91, 6.01, 24.81], [1.7, 0.18, 25.64], [3.94, 10.06, 24.95], [3.77, 4.51, 25.0], [1.08, 3.8, 26.17], [2.03, 8.53, 25.99], [2.51, 6.06, 26.35], [2.8, 2.32, 39.26], [0.35, 2.32, 39.26], [4.12, 0.45, 38.15], [1.58, 0.45, 38.15], [0.31, 2.32, 36.8], [2.85, 2.32, 36.81], [1.58, 0.45, 35.54], [4.12, 0.45, 35.55], [2.84, 2.32, 34.27], [0.31, 2.32, 34.27], [4.11, 0.45, 32.98], [1.58, 0.45, 32.98], [0.32, 2.31, 31.72], [2.84, 2.31, 31.71], [1.57, 0.45, 30.4], [4.1, 0.46, 30.43], [2.82, 2.23, 29.11], [0.26, 2.24, 29.18], [4.11, 0.45, 27.81], [1.57, 0.35, 27.69], [2.8, 6.04, 39.26], [0.35, 6.04, 39.26], [4.12, 4.18, 38.15], [1.58, 4.18, 38.15], [0.31, 6.04, 36.8], [2.85, 6.04, 36.81], [1.58, 4.18, 35.54], [4.12, 4.18, 35.55], [2.84, 6.04, 34.27], [0.31, 6.04, 34.27], [4.11, 4.18, 32.98], [1.58, 4.18, 32.98], [0.31, 6.04, 31.69], [2.83, 6.05, 31.73], [1.59, 4.16, 30.43], [4.13, 4.17, 30.44], [2.89, 6.04, 29.19], [0.36, 6.06, 29.05], [4.06, 4.12, 27.94], [1.49, 4.01, 28.01], [2.8, 9.76, 39.26], [0.35, 9.76, 39.26], [4.12, 7.9, 38.15], [1.58, 7.9, 38.15], [0.31, 9.77, 36.8], [2.85, 9.77, 36.81], [1.58, 7.9, 35.54], [4.12, 7.9, 35.55], [2.84, 9.77, 34.27], [0.31, 9.77, 34.27], [4.11, 7.9, 32.98], [1.58, 7.9, 32.98], [0.31, 9.77, 31.72], [2.83, 9.77, 31.72], [1.58, 7.92, 30.37], [4.12, 7.91, 30.45], [2.89, 9.83, 29.19], [0.29, 9.84, 29.18], [4.14, 7.95, 27.93], [1.59, 8.27, 27.87]], "relaxed_positions_A": [[4.86, 10.66, 6.82], [4.6, 8.24, 7.31], [3.61, 1.5, 6.84], [4.94, 3.19, 8.2], [2.58, 8.6, 8.59], [2.82, 1.03, 8.17], [4.88, 6.88, 8.26], [4.28, 5.37, 7.97], [3.41, 10.69, 8.42], [1.18, 0.95, 8.09], [1.39, 6.76, 8.46], [3.42, 1.92, 9.43], [4.05, 7.29, 9.67], [2.63, 5.45, 9.71], [5.04, 0.12, 9.98], [1.41, 9.44, 10.32], [0.97, 3.67, 10.24], [5.06, 7.98, 11.59], [2.58, 2.48, 11.62], [2.15, 10.13, 11.61], [0.38, 4.49, 11.56], [1.09, 5.97, 11.53], [1.51, 0.48, 11.63], [3.77, 10.17, 11.58], [3.83, 4.51, 11.57], [1.03, 3.77, 12.9], [1.51, 9.35, 12.9], [0.0, 0.0, 13.27], [2.54, 5.59, 13.27], [4.04, 7.41, 13.64], [3.56, 1.82, 13.64], [0.05, 3.14, 14.95], [2.48, 8.72, 14.95], [2.9, 1.08, 14.95], [4.71, 6.67, 14.95], [4.05, 5.15, 14.95], [3.56, 10.74, 14.95], [1.28, 1.04, 14.95], [1.26, 6.63, 14.95], [3.56, 1.82, 16.27], [4.04, 7.41, 16.27], [2.54, 5.59, 16.64], [0.0, 0.0, 16.64], [1.51, 9.35, 17.01], [1.03, 3.77, 17.01], [5.02, 8.04, 18.33], [2.59, 2.45, 18.33], [2.17, 10.09, 18.33], [0.37, 4.51, 18.33], [1.03, 6.02, 18.33], [1.51, 0.44, 18.33], [3.8, 10.13, 18.33], [3.81, 4.55, 18.33], [1.03, 3.77, 19.64], [1.51, 9.35, 19.64], [0.0, 0.0, 20.01], [2.54, 5.59, 20.01], [4.04, 7.41, 20.39], [3.56, 1.82, 20.39], [0.04, 3.09, 21.63], [2.51, 8.78, 21.71], [2.92, 1.07, 21.72], [4.7, 6.65, 21.67], [4.07, 5.12, 21.64], [3.64, 10.77, 21.75], [1.3, 1.03, 21.71], [1.25, 6.64, 21.69], [3.52, 1.85, 23.05], [3.98, 7.34, 22.98], [2.52, 5.45, 23.25], [0.08, 0.16, 23.59], [1.52, 9.55, 23.69], [0.99, 3.66, 23.65], [0.02, 8.13, 24.8], [2.56, 2.39, 25.15], [2.34, 9.91, 25.09], [0.31, 4.49, 24.9], [0.91, 6.01, 24.81], [1.7, 0.18, 25.6], [3.92, 10.05, 24.89], [3.76, 4.52, 24.99], [1.06, 3.79, 26.17], [2.04, 8.52, 25.96], [2.5, 6.06, 26.39], [2.8, 2.31, 39.31], [0.35, 2.31, 39.31], [4.11, 0.45, 38.2], [1.58, 0.45, 38.2], [0.31, 2.31, 36.85], [2.85, 2.31, 36.85], [1.58, 0.45, 35.59], [4.11, 0.45, 35.6], [2.84, 2.31, 34.32], [0.31, 2.31, 34.32], [4.11, 0.45, 33.02], [1.58, 0.45, 33.02], [0.32, 2.31, 31.76], [2.84, 2.3, 31.75], [1.58, 0.45, 30.43], [4.11, 0.46, 30.46], [2.83, 2.23, 29.14], [0.27, 2.22, 29.2], [4.12, 0.45, 27.83], [1.58, 0.34, 27.73], [2.8, 6.03, 39.31], [0.35, 6.03, 39.31], [4.11, 4.17, 38.2], [1.58, 4.17, 38.2], [0.31, 6.03, 36.85], [2.85, 6.03, 36.85], [1.58, 4.17, 35.59], [4.11, 4.17, 35.6], [2.84, 6.03, 34.32], [0.31, 6.03, 34.32], [4.11, 4.17, 33.02], [1.58, 4.17, 33.02], [0.31, 6.04, 31.72], [2.83, 6.04, 31.76], [1.59, 4.15, 30.46], [4.12, 4.15, 30.46], [2.89, 6.02, 29.23], [0.35, 6.05, 29.08], [4.07, 4.11, 27.94], [1.5, 4.0, 28.03], [2.8, 9.76, 39.31], [0.35, 9.76, 39.31], [4.11, 7.9, 38.2], [1.58, 7.9, 38.2], [0.31, 9.76, 36.85], [2.85, 9.76, 36.85], [1.58, 7.9, 35.59], [4.11, 7.9, 35.6], [2.84, 9.76, 34.32], [0.31, 9.76, 34.32], [4.11, 7.9, 33.02], [1.58, 7.9, 33.02], [0.31, 9.76, 31.76], [2.84, 9.76, 31.76], [1.58, 7.92, 30.39], [4.12, 7.9, 30.48], [2.9, 9.84, 29.22], [0.28, 9.84, 29.21], [4.14, 7.94, 27.96], [1.59, 8.3, 27.87]], "largest_force_eV_per_A": 0.06}, "notes_on_the_results": {"warnings": ["Ca₂SiO₄'s bare levels, and so the dipole, are those of its partly filled plane, and may be far from a real surface's. So may the line-up, where the crystals hardly bond."]}, "run_times": ["structure search with the learned potential PET-MAD and D3 (144 atoms): 351 s on 16 vCPUs (AMD EPYC).", "r²SCAN+rVV10 potentials and edges of a bulk crystal in our DFT code (28 atoms): 15 s on 16 vCPUs (AMD EPYC).", "HSE06 band edges of a bulk crystal in our DFT code (28 atoms): 21 s on 60 vCPUs (AMD EPYC).", "r²SCAN+rVV10 relaxation of a slab in our DFT code, 5 runs (60 to 144 atoms): 56 to 1,144 s each on 16 vCPUs (AMD EPYC, Intel Xeon).", "r²SCAN+rVV10 single point of a slab in our DFT code, 5 runs (60 to 144 atoms): 118 to 691 s each on 16 vCPUs (AMD EPYC, Intel Xeon)."]}